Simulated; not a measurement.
{"formula": "FrAu2As", "space_group": "Cmcm", "property": "relaxed structure and formation energy", "method": {"name": "r²SCAN+rVV10", "program": "our DFT code", "known_error": "On compounds with a large volume per atom in our tests, it missed measured formation enthalpies by 0.06 eV per atom and volumes by 1.7% on average."}, "notes": ["A learned potential took the relaxation's first steps, and DFT finished it. No distortion of lower symmetry was looked for, except any that an order of spins or orbitals brings, so the crystal may be unstable against one.", "The values with spin–orbit coupling rest on a further run, with no atom moved. All the others leave it out. In our tests on six compounds, our DFT code and VASP differed by 0.01 eV per atom on average in the coupling's effect on the formation energy.", "The hull is built from a list of measured and predicted phases of these elements, in the same method. Most of those were relaxed by a learned potential and then loosely by DFT, which in a few left the potential's cell as it was.", "A label such as Au1 counts that element's sites, in the structure's order.", "Our list of phases has no other structure of this formula, so none was compared.", "Nearly all the compounds of Fr from which the hull is built are copies of like elements' compounds, so a missing competing phase is likelier than usual.", "Francium has no stable isotope, so this crystal is radioactive."], "caution": "Some of these results are doubtful; see the notes after them.", "structure": {"cell": {"a": 4.738, "b": 14.802, "c": 7.498}, "sites": [["Fr", "4c", 0, 0.3618, 0.25], ["Au", "4a", 0, 0, 0], ["Au", "4c", 0, 0.6479, 0.25], ["As", "4c", 0, 0.1071, 0.25]], "relaxed_in": "r²SCAN+rVV10", "before_relaxation": {"source": "a guess, made by putting other elements into another crystal's structure, with its cell estimated from like compounds, by learned potentials and a fit to DFT's volumes", "space_group": "Cmcm", "cell": {"a": 4.773, "b": 14.951, "c": 7.72}, "sites": [["Fr", "4c", 0, 0.3581, 0.25], ["Au", "4a", 0, 0, 0], ["Au", "4c", 0, 0.6417, 0.25], ["As", "4c", 0, 0.1039, 0.25]]}}, "values": {"formation_energy_eV_per_atom": -0.352, "energy_above_hull_meV_per_atom": 19, "band_gap_eV": 1.0, "gap_is_direct": false, "least_direct_gap_eV": 1.11, "density_g_per_cm3": 8.74, "volume_Å3_per_atom": 32.87, "magnetic_order": "none", "formation_energy_with_spin_orbit_eV_per_atom": -0.338, "band_gap_with_spin_orbit_eV": 1.0, "least_direct_gap_with_spin_orbit_eV": 1.13, "dimensions_of_bonding": 3, "is_polar": false, "nearest_neighbours_Å": {"Au–As": 2.45, "Fr–Au": 3.65}, "neighbours": {"Fr": "9 Au at 3.65 to 4.24 Å and 1 As at 3.77 Å [6 more As at 4.33 to 4.46 Å]", "Au1": "2 As at 2.45 Å (180° apart) and 4 Fr at 3.65 Å", "Au2": "2 As at 2.45 Å (151° apart), 4 Au at 3.73 Å and 5 Fr (2 at 3.75, 2 at 3.95 and 1 at 4.24 Å)", "As": "4 Au at 2.45 Å and 1 Fr at 3.77 Å"}, "lowest_mixture_of_other_formulas": [{"formula": "Fr2Au3As2", "space_group": "C2/m", "share_of_atoms": 0.875, "formation_energy_eV_per_atom": -0.423, "structure_is_by_analogy": true}, {"formula": "Au", "share_of_atoms": 0.125}], "energy_above_that_mixture_meV_per_atom": 19}, "notes_on_the_results": {"notes": ["The formation energy is relative to bcc Fr (a calculated form, as the solid has never been made), fcc Au and grey As.", "The relaxed crystal is itself among the listed phases, one built by analogy with a form of CsAu₂As.", "No moments survive from a start with parallel spins.", "The band gap is indirect, from a point near k = (0.51, 0, 0.41) to a point near k = (0, 0.12, 0). The least direct gap lies at a point near k = (0, 0.12, 0). Here k is in the reciprocal axes of the conventional cell.", "At its size, the gap in r²SCAN+rVV10 is typically 20 to 40% too narrow, by our tests, and can be under half the real one."]}, "run_times": {"relaxation_and_ground_state": ["The learned potential PET-MAD, first guess at the structure, which DFT may not use (8 atoms): 21 s on 4 vCPUs (AMD EPYC).", "Our DFT code, r²SCAN+rVV10 single point, 3 runs (8 atoms): from 28 s (24 k-points) to 42 s (45 k-points, spin-polarised) on 4 vCPUs (Intel Xeon), summing to 1.8 min.", "Our DFT code, r²SCAN+rVV10 relaxation (8 atoms, 45 k-points, 7 steps): 2.5 min on 4 vCPUs (Intel Xeon).", "Our DFT code, r²SCAN+rVV10 single point with band energies, 4 runs (8 atoms, 45 k-points): from 29 s (bands at 7 k-points) to 42 s (bands at 45 k-points) on 4 vCPUs (Intel Xeon), summing to 2.3 min.", "Our DFT code, r²SCAN+rVV10+SOC single point with band energies (8 atoms, 24 k-points, bands at 12 k-points): 33 s on 16 vCPUs (Intel Xeon).", "Together these used 37 vCPU-minutes."]}}